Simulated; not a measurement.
{"property": "how strain changes a point defect's energies", "host": "4H-SiC", "formula": "SiC", "defect": "Al on a site of Si paired with B on a site of C", "symbol": "Al_Si–B_C", "method": "Plane-wave PAW DFT, in a supercell of 400 sites with one k-point at Γ, Gaussian smearing of 0.01 eV and no symmetry, at 0 K and without vibrations, dispersion or spin–orbit coupling. Each charge starts from its own lowest site, structure and spin, which a search of many sites, rebonded shapes and random moves had found in r²SCAN and HSE06, without strain and with an older build. HSE06 relaxed the atoms to 0.005 eV/Å without strain, and to 0.01 at each strain of the series. DD-r²SCAN and r²SCAN each moved the atoms again, without strain. Each method has its own lattice and elastic constants, and its cutoff's middle is 390 eV in HSE06, 450 eV in DD-r²SCAN and 450 eV in r²SCAN. DD-r²SCAN is a dielectric-dependent global hybrid on r²SCAN, whose 15.1% of exact exchange is the inverse of r²SCAN's optical permittivity. G₀W₀ gives only the slope of the host's gap, on r²SCAN's orbitals and lattice and among 6×6×2 k-points. Each relaxed cell was searched for lower electronic states, with an open shell's net spin held. A strained one starts from the unstrained structure and magnetic order, so another form may come lower under strain. Dipoles come from the stress less the perfect supercell's, averaged over the defect's own symmetry. Charged formation energies have Kumagai and Oba's correction, with r²SCAN's static permittivity and its slope in the strain. Their dipoles take the band edge's own slope, in place of the program's estimated offset.", "known_error": "Against measurements, and as a share of their mean size, HSE06 missed the volumes of 12 dopants in Si, Ge, GaAs and diamond by 20% on average, the pressure shifts of 16 levels in Si, Ge, GaAs and InP by 19%, and the traceless dipoles of 6 defects in Si and diamond by 26%, with every clear sign right. Most of those levels' shifts are largely the band's own. No other host was checked, and so no oxide or nitride.", "definitions": "Strain and stress are positive in tension. The conventional cell's a lies along x and its b in the plane of x and y, and tensors are listed as xx, yy, zz, yz, xz and xy. The elastic dipole is minus the formation energy's slope in the strain, with the atoms' chemical potentials fixed. The relaxation volume is that energy's slope in the pressure, where 1 Å³ is 6.24 meV/GPa. It's the crystal's change of volume at a fixed number of sites. An atom's listed neighbours are only its nearest, and may leave out bonds that are over about a tenth longer. A charged defect's values depend on where its electrons go, and have the Fermi level tied to the valence band's top unless they name the conduction band. Where a strain splits either edge, dipoles and slopes take its mean, while the series takes the highest valence state and the lowest conduction one. Under biaxial strain the crystal is a film on the named plane with a free face, and under uniaxial stress a bar along the named direction with free sides, both by linear elasticity. Slopes are for the printed orientation under each equivalent plane or direction. The series takes at each sign the one that lowers the energy most, as if the defect could turn. Each charge is oriented and turned by itself, so the difference of two charges' printed slopes needn't be a level's. The values hold only for the printed form and its copies under the host's symmetry. Any form on an unlike site or along an unlike bond (basal instead of along c, or the reverse) wasn't strained, though it can lie close in energy and have slopes of the other sign.", "notes": ["By the search it can also take the charge -2, at which it wasn't strained."], "host_crystal": {"space_group": "P6_3mc", "a_b_c_Å": {"HSE06": [3.073, 3.073, 10.056], "DD-r²SCAN": [3.069, 3.069, 10.048], "r²SCAN": [3.078, 3.078, 10.077]}, "volume_per_atom_Å3": {"HSE06": 10.28, "DD-r²SCAN": 10.25, "r²SCAN": 10.33}, "bulk_modulus_GPa": {"HSE06": 233, "DD-r²SCAN": 235, "r²SCAN": 227}, "elastic_constants_in_HSE06_GPa": {"C11": 528, "C12": 115, "C13": 58, "C33": 577, "C44": 171, "C66": 207}, "band_gap_eV": {"HSE06": 3.15, "DD-r²SCAN": 3.51, "r²SCAN": 2.61}, "gap_under_pressure_meV_per_GPa": {"HSE06": 2.4, "DD-r²SCAN": 3.0, "r²SCAN": 2.2, "G₀W₀": 4.4}, "dipole_to_add_per_unit_charge_for_the_conduction_band_in_HSE06_eV": [-2.6, -2.6, 6.7, 0.0, 0.0, 0.0]}, "states": [{"charge": 4, "net_spin_μB": 0, "structure_in_HSE06": {"point_group_within_0.1_Å": "3m", "in_words": "One B lies between the sites, with 4 C at 1.73 to 1.76 Å and 1 Al at 2.00 Å. One Al has 1 B at 2.00 Å and 3 C at 2.14 Å, and lies 0.74 Å from a site of Si, which in the perfect crystal has 4 neighbours at a mean 1.88 Å. A site of C, which in the perfect crystal has 4 neighbours at a mean 1.88 Å, is empty, with 1 Al at 1.15 Å and 3 Si at 2.13 Å from its middle.", "nearest_atoms_Å": ["B 0.00 0.00 -1.71", "Al 0.00 0.00 0.28", "C 0.00 0.00 -3.44", "C 0.00 -1.65 -1.09", "C -1.43 0.82 -1.09", "C 1.43 0.82 -1.09", "Si -1.73 -1.00 2.16", "Si 1.73 -1.00 2.16", "Si 0.00 2.00 2.16"]}, "Bader_charges_and_volumes_in_HSE06": "B +1.54 e and 3.3 Å³; Al +1.60 e and 9.1 Å³; the perfect host's C -2.87 e and 16.3 Å³; the perfect host's Si +2.87 e and 4.3 Å³", "elastic_dipole_eV": {"HSE06": [5.9, 5.9, -10.0, 0.0, 0.0, 0.0], "DD-r²SCAN": [6.4, 6.4, -10.3, 0.0, 0.0, 0.0], "r²SCAN": [7.2, 7.2, -10.0, 0.0, 0.0, 0.0]}, "relaxation_volume_Å3": {"HSE06": 0.4, "DD-r²SCAN": 0.5, "r²SCAN": 1.0}, "relaxation_volume_with_the_Fermi_level_at_the_conduction_band_Å3": {"HSE06": 1.9, "DD-r²SCAN": 2.5, "r²SCAN": 2.4}, "slopes_of_the_formation_energy": {"meV_per_%_of_biaxial_strain": {"(0 0 1)": {"HSE06": -137, "DD-r²SCAN": -147, "r²SCAN": -162}}, "meV_per_%_of_strain_under_uniaxial_stress": {"[1 0 0], [1 1 0], [0 1 0]": {"HSE06": -54, "DD-r²SCAN": -58, "r²SCAN": -65}}}}, {"charge": 0, "net_spin_μB": 0, "structure_in_HSE06": {"point_group_within_0.1_Å": "m", "in_words": "One Al has 3 C at 1.93 Å, and lies 0.16 Å from a site of Si, which in the perfect crystal has 4 neighbours at a mean 1.89 Å. One B has 3 Si at 1.93 Å, and lies 0.31 Å from a site of C, which in the perfect crystal has 4 neighbours at a mean 1.88 Å.", "nearest_atoms_Å": ["Al 0.00 1.10 0.40", "B 0.00 -1.10 -0.40", "Si 1.64 -1.71 0.40", "C 0.00 0.93 2.32", "Si -1.65 -1.71 0.40", "Si 0.00 -0.77 -2.29", "C 1.62 1.86 -0.34", "C -1.62 1.86 -0.34"]}, "Bader_charges_and_volumes_in_HSE06": "Al +2.30 e and 4.8 Å³; B -2.19 e and 17.0 Å³", "elastic_dipole_eV": {"HSE06": [16.0, 3.7, 16.0, -3.6, 0.0, 0.0], "DD-r²SCAN": [16.3, 3.7, 16.2, -3.7, 0.0, 0.0], "r²SCAN": [15.9, 2.7, 15.9, -3.6, 0.0, 0.0]}, "relaxation_volume_Å3": {"HSE06": 8.2, "DD-r²SCAN": 8.3, "r²SCAN": 8.1}, "slopes_of_the_formation_energy": {"meV_per_%_of_biaxial_strain": {"(0 0 1)": {"HSE06": -166, "DD-r²SCAN": -170, "r²SCAN": -158}}, "meV_per_%_of_strain_under_uniaxial_stress": {"[1 0 0]": {"HSE06": -140, "DD-r²SCAN": -144, "r²SCAN": -142}, "[1 1 0], [0 1 0]": {"HSE06": -28, "DD-r²SCAN": -30, "r²SCAN": -24}}}}, {"charge": -1, "net_spin_μB": 1, "structure_in_HSE06": {"point_group_within_0.04_Å": "m", "in_words": "One Al has 3 C at 1.96 Å and 1 B at 2.12 Å, and lies on a site of Si, which in the perfect crystal has 4 neighbours at a mean 1.89 Å. One B has 3 Si at 1.91 Å and 1 Al at 2.12 Å, and lies 0.16 Å from a site of C, which in the perfect crystal has 4 neighbours at a mean 1.88 Å. The largest moments, in μB, are 0.34 on B and 0.15 on Al.", "nearest_atoms_Å": ["Al 0.00 1.00 0.35", "B 0.00 -1.00 -0.35", "Si 1.60 -1.75 0.36", "Si -1.60 -1.75 0.36", "Si 0.00 -0.83 -2.26", "C 1.62 1.85 -0.34", "C -1.62 1.85 -0.34", "C 0.00 0.92 2.32"]}, "Bader_charges_and_volumes_in_HSE06": "Al +2.32 e and 4.4 Å³; B -2.57 e and 17.5 Å³", "elastic_dipole_eV": {"HSE06": [13.2, 6.1, 17.0, -2.3, 0.0, 0.0], "DD-r²SCAN": [13.4, 6.2, 17.3, -2.4, 0.0, 0.0], "r²SCAN": [12.9, 5.7, 16.8, -2.3, 0.0, 0.0]}, "relaxation_volume_Å3": {"HSE06": 8.4, "DD-r²SCAN": 8.4, "r²SCAN": 8.3}, "relaxation_volume_with_the_Fermi_level_at_the_conduction_band_Å3": {"HSE06": 8.0, "DD-r²SCAN": 7.9, "r²SCAN": 8.0}, "slopes_of_the_formation_energy": {"meV_per_%_of_biaxial_strain": {"(0 0 1)": {"HSE06": -160, "DD-r²SCAN": -165, "r²SCAN": -155}}, "meV_per_%_of_strain_under_uniaxial_stress": {"[1 0 0]": {"HSE06": -106, "DD-r²SCAN": -109, "r²SCAN": -105}, "[1 1 0], [0 1 0]": {"HSE06": -42, "DD-r²SCAN": -44, "r²SCAN": -41}}}}], "levels": [{"transition": "(+4/0)", "notes": ["These charges' lowest forms are different centres, on unlike sites, along unlike axes or with their parts exchanged. So this level and its shifts hold only if the defect can move from one to the other.", "In r²SCAN it lies outside the gap."], "above_the_valence_band_eV": {"HSE06": 0.13, "DD-r²SCAN": 0.18, "r²SCAN": -0.33}, "growth_of_its_distance_from_the_valence_band_meV_per_GPa": {"HSE06": 12, "DD-r²SCAN": 12, "r²SCAN": 11}, "growth_of_its_distance_from_the_conduction_band_meV_per_GPa": {"HSE06": -10, "DD-r²SCAN": -9, "r²SCAN": -9}}, {"transition": "(0/-1)", "above_the_valence_band_eV": {"HSE06": 1.01, "DD-r²SCAN": 1.04, "r²SCAN": 0.64}, "growth_of_its_distance_from_the_valence_band_meV_per_GPa": {"HSE06": 1, "DD-r²SCAN": 1, "r²SCAN": 1}, "growth_of_its_distance_from_the_conduction_band_meV_per_GPa": {"HSE06": 1, "DD-r²SCAN": 2, "r²SCAN": 1}}], "agreement_of_the_methods": "Each of the defect's volumes and slopes has 3 methods. Of the 15 that aren't close to zero, they agree on every sign, and their range is a median 8% of the largest size. They agree on the order of the charges' volumes.", "series_in_HSE06": {"hydrostatic_pressure": {"volume_change_%": [-1.5, 0.0, 1.5], "pressure_GPa": [3.6, 0.0, -3.38], "band_gap_eV": [3.154, 3.146, 3.137], "charge_+4": {"change_in_formation_energy_meV": [6, 0, -14], "the_same_at_the_conduction_band_meV": [39, 0, -50], "mean_distance_from_B_to_its_4_nearest_C_Å": [1.744, 1.753, 1.762], "mean_distance_from_Al_to_its_1_nearest_B_Å": [1.991, 1.996, 2.001]}, "charge_0": {"change_in_formation_energy_meV": [179, 0, -179], "mean_distance_from_Al_to_its_3_nearest_C_Å": [1.924, 1.932, 1.94], "mean_distance_from_B_to_its_3_nearest_Si_Å": [1.918, 1.926, 1.935]}, "charge_-1": {"change_in_formation_energy_meV": [183, 0, -182], "mean_distance_from_Al_to_its_3_nearest_C_Å": [1.95, 1.959, 1.969], "mean_distance_from_B_to_its_3_nearest_Si_Å": [1.899, 1.908, 1.917]}, "(+4/0)_between_different_centres_above_the_valence_band_eV": [0.172, 0.129, 0.088], "(0/-1)_above_the_valence_band_eV": [1.012, 1.008, 1.006]}, "biaxial_strain_on_(0 0 1)": {"strain_%": [-2.0, -1.0, 0.0, 1.0, 2.0], "stress_GPa": [-13.71, -6.58, 0.0, 6.06, 11.62], "volume_change_per_unit_strain": 1.8, "band_gap_eV": [2.986, 3.073, 3.146, 3.145, 3.042], "rise_of_the_valence_top_beyond_its_mean_slope_meV": [14, 3, 0, 62, 158], "charge_+4": {"change_in_formation_energy_meV": [270, 139, 0, 90, 281], "the_same_at_the_conduction_band_meV": [-369, -152, 0, 86, -134], "mean_distance_from_B_to_its_4_nearest_C_Å": [1.729, 1.74, 1.753, 1.766, 1.779], "mean_distance_from_Al_to_its_1_nearest_B_Å": [1.989, 1.993, 1.996, 2.0, 2.004]}, "charge_0": {"change_in_formation_energy_meV": [284, 154, 0, -178, -377], "mean_distance_from_Al_to_its_3_nearest_C_Å": [1.918, 1.925, 1.932, 1.94, 1.947], "mean_distance_from_B_to_its_3_nearest_Si_Å": [1.91, 1.918, 1.926, 1.935, 1.943]}, "charge_-1": {"change_in_formation_energy_meV": [286, 152, 0, -226, -492], "mean_distance_from_Al_to_its_3_nearest_C_Å": [1.939, 1.949, 1.959, 1.97, 1.98], "mean_distance_from_B_to_its_3_nearest_Si_Å": [1.889, 1.898, 1.908, 1.917, 1.927]}, "(+4/0)_between_different_centres_above_the_valence_band_eV": [0.132, 0.133, 0.129, 0.062, -0.035], "notes": ["At +2%, (+4/0) lies in the valence band, so the charge +4 isn't stable in the gap there, though the supercell holds it."], "(0/-1)_above_the_valence_band_eV": [1.01, 1.005, 1.008, 0.96, 0.893]}, "uniaxial_stress_along_[1 0 0]_unless_another_is_named": {"strain_%": [-1.0, 0.0, 1.0], "stress_GPa": [-5.12, 0.0, 4.87], "volume_change_per_unit_strain": 0.71, "band_gap_eV": [3.04, 3.146, 3.068], "rise_of_the_valence_top_beyond_its_mean_slope_meV": [55, 0, 50], "charge_+4": {"change_in_formation_energy_meV": [266, 0, 132], "the_same_at_the_conduction_band_meV": [-158, 0, -179], "mean_distance_from_B_to_its_4_nearest_C_Å": [1.748, 1.753, 1.758], "mean_distance_from_Al_to_its_1_nearest_B_Å": [1.995, 1.996, 1.998]}, "charge_0": {"direction": ["[1 1 0]", null, "[1 0 0]"], "change_in_formation_energy_meV": [8, 0, -139], "mean_distance_from_Al_to_its_3_nearest_C_Å": [1.932, 1.932, 1.938], "mean_distance_from_B_to_its_3_nearest_Si_Å": [1.925, 1.926, 1.933]}, "charge_-1": {"direction": ["[1 1 0]", null, "[1 0 0]"], "change_in_formation_energy_meV": [-21, 0, -155], "mean_distance_from_Al_to_its_3_nearest_C_Å": [1.957, 1.959, 1.966], "mean_distance_from_B_to_its_3_nearest_Si_Å": [1.905, 1.908, 1.914]}, "(+4/0)_between_different_centres_above_the_valence_band_eV": [0.065, 0.129, 0.061], "(0/-1)_above_the_valence_band_eV": [0.979, 1.008, 0.992]}}, "run_times": ["HSE06 relaxation and search for lower states of the perfect supercell, in the DFT code (400 atoms): 36 s on one H200.", "HSE06 relaxation and search for lower states, in the DFT code, 3 runs (400 atoms): 33 to 41 s each on one H100.", "HSE06 relaxations and searches for lower states under strain of the perfect supercell, in the DFT code, 3 runs (400 atoms): 63 to 113 s each on one H200.", "HSE06 relaxations and searches for lower states under strain, in the DFT code, 3 runs (400 atoms): 195 to 245 s each on one H100.", "HSE06 relaxations and searches for lower states under strain of the perfect supercell, in the DFT code (400 atoms): 61 s on one H100.", "DD-r²SCAN relaxation and search for lower states of the perfect supercell, in the DFT code (400 atoms): 45 s on one H100.", "DD-r²SCAN relaxation and search for lower states, in the DFT code, 3 runs (400 atoms): 40 to 53 s each on one H100.", "r²SCAN relaxation and search for lower states of the perfect supercell, in the DFT code (400 atoms): 122 s on 16 vCPUs (AMD EPYC).", "r²SCAN relaxation and search for lower states, in the DFT code, 3 runs (400 atoms): 167 to 289 s each on 16 vCPUs (AMD EPYC 9755)."]}